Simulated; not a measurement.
{"film": "amorphous In–Ga–Zn oxide (In:Ga:Zn = 1:1:2)", "defect": "an oxygen vacancy", "series": "Oxygen vacancies in amorphous In–Ga–Zn oxide (In:Ga:Zn = 1:1:2), from site to site", "method": "Plane-wave PAW DFT in our DFT code, at the one k-point (¼, ¼, ¼) and at the film's own fixed lattice. r²SCAN found the structures, with the middle of a smooth cutoff at 330 eV in the searches and then at 540 eV. HSE06, DD-PBE0 and HISS are single points at those structures, at 510 eV. DD-PBE0 has 1/ε∞ = 0.28 of exact exchange, by the film's calculated ε∞, and HISS is a double range-separated hybrid. An even number of electrons was relaxed without spin, and then tested for a lower magnetic state in r²SCAN, but in the hybrids only at saddles with a narrow gap. \"HSE06, relaxed\" is no single point, but has each structure converged again in HSE06. At each charge DFT relaxed starting structures about the site, and for a full shell that stayed there a learned potential proposed more. The lowest form at the site was taken, which needn't be the lowest in the cell. Where hops were searched, it then settled, step by step, into any lower minimum that it reaches with its electrons kept, either over less than 0.2 eV or, if that minimum is no hop away, by a way no higher than its lowest hop. Values are for the settled form unless they say otherwise. A vacancy lies at that O site of the perfect film which is left over when all O are matched to those by the least movement, so it can move while trapped electrons stay on some of the same metals. An ionised one often settles at another site, and its main level then includes that move. Annealing, which wasn't done, would let an ionised one find lower sites and the glass close up further about it, and so raise its levels. A hop moves an O or H by over 1.5 Å to another site, or changes what an H is bonded to. It keeps any trapped electrons at every minimum and saddle on its way, and in r²SCAN has a barrier back of at least 0.15 eV. Its barrier is r²SCAN's highest saddle over the start, with no zero-point energy or correction for images. Where it has several, those within 0.1 eV of that one were tested too, and some lower ones, as where its prefactor is large. Its rate adds the waiting time over any of them that lengthens the wait by a quarter or more in some method. An untested one may still be the slowest. A rate is along that one way, and counts no time in any minimum but the start. A hop's end may fall further. A single hop may be undone, so these aren't the activation energies of diffusion. Climbing-image nudged elastic bands (NEBs) ran towards the likeliest neighbouring minima. A saddle was sought at each hump, and any that converged was relaxed down both sides, until saddles, or NEBs with no hump, joined the two ends, or a few rounds had run. The lowest hops found are given, with each sort of end in turn. Rates are from harmonic transition-state theory with quantum modes and no thermal expansion, times Skodje and Truhlar's tunnelling factor for a parabolic barrier. A prefactor is one saddle's rate divided by exp(−barrier/kT), so it includes the zero-point energy, which the barrier leaves out. Every method's rate has r²SCAN's prefactor, in which any other mode within 15 cm⁻¹ of zero counts as 15. The modes are the whole cell's, at the lower cutoff. Structures and charges are r²SCAN's. In, Ga and Zn count as bonded to O within 2.65, 2.35 and 2.5 Å, and to H within 2.45, 2.2 and 2.25. A bond to O is broken or made if it passes that by 0.15 Å on both sides. Coordinates are in Å from the O, the vacant site, the H or the middle of two H.", "film's_making": "The film is modelled by 8 cubic, periodic and stoichiometric cells of 162 atoms, with no surface and no hydrogen of their own. A learned potential cooled each from a melt, at 30 K/ps from 1,900 to 700 K, at no pressure. Most compositions were cooled more slowly, but those like this one then tend to crystallise. r²SCAN relaxed the cells to zero pressure, though a cube keeps a shear stress of about 1 GPa, and aged them: it put a vacancy (neutral, and +2) or a proton at each O, or a hydride beside each metal atom, relaxed, undid that and relaxed again, and kept any form that was over 0.04 eV lower with no O–O or metal–metal bond. A wider search can still find lower ones. A sputtered or ALD film isn't made so, and its structure may differ.", "known_errors": "At 34 sites r²SCAN's search was repeated with twice the effort and another seed. Of their 50 lowest barriers, 37 stayed within 0.05 eV. The rest moved by a median of 24%, and three several-fold, mostly as the defect began in another form. At the full cutoff and with opposite finite differences, 12 hops' r²SCAN prefactors moved by 0.08 of a decade (root mean square; 20%), but the harmonic approximation itself wasn't tested. Converged again in cells eight times as large, in r²SCAN at the lower cutoff, 61 barriers moved by 0.10 eV (root mean square; 12% of their mean), and most where the defect rearranges the film widely. Nine more had saddles whose filled level lay over r²SCAN's conduction edge or within 0.3 eV of it, and at least four of those ionised. Even with their electrons kept at the defect, the nine fell by 25% on average (17% in HSE06 at those structures), and two by over 75%. At the same structures, 31 r²SCAN barriers differed in VASP by 0.05 eV (root mean square; 6%). Against the RPA at the same structures, 36 barriers of defects with H were on average 12% lower in r²SCAN, and 7 to 8% in HSE06 and DD-PBE0, while HISS's scattered by 12%. For 24 of bare vacancies, the root mean square difference was 5% in HSE06 and DD-PBE0, 10% in r²SCAN and 14% in HISS. ", "lab_check": "We found no measured barrier or rate that is known to be this defect's, so these values are unchecked. Models of films' anneals and transistors' drift that were built on like calculations have missed their tests against measurements.", "cell": {"atoms": "In18 Ga18 Zn36 O90", "side_Å": 12.73, "film's_density_g/cm³": 5.67}, "site": "cell 4, site 85 (GaZn2), an O that was chosen at random, apart from its cell's others", "charges": [{"charge": "+2", "start": {"vacant_O_site_in_the_perfect_film": {"its_metals_(and_how_many_O_each_has)": "Ga at 1.82 Å (4 O), Zn at 1.92 Å (4 O), Zn at 1.95 Å (4 O)", "Bader_charge_e": -1.28, "electron's_potential_energy_over_the_mean_at_O_eV": 0.39}}, "search": "10 relaxations at neighbouring places, 21 NEBs and 15 saddles", "hops": [{"hop": "the vacancy moves", "saddles_on_the_way": 2, "at_the_highest": "a rearrangement on the way", "film's_change": {"furthest_move": "O by 2.38 Å", "move_over_0.5_Å": "9 O, 4 Zn, 3 Ga and 1 In", "bonds_broken": "3 In–O, 3 Ga–O and 8 Zn–O", "bonds_made": "2 In–O, 2 Ga–O and 8 Zn–O"}, "saddle": {"its_unstable_mode_moves_most": "O", "moving_O's_metals": "Ga at 1.78 Å (4 O), Zn at 1.97 Å (4 O)", "atoms_within_3.5_Å_of_the_moving_O_xyz": "O 0.00 0.00 0.00; Ga -1.02 0.14 1.46; Zn -0.50 0.46 -1.85; Ga 0.08 -2.45 0.48; Zn 1.91 1.96 -0.17; O -0.06 -1.65 2.22; O 1.29 0.12 -2.55; O -2.80 -0.10 1.11; O 1.11 -2.68 -0.99; Zn -2.84 -1.01 -0.60; O -1.67 -2.64 -0.15; O -1.08 1.56 2.54; O 3.12 0.55 -0.29; O -2.26 -0.32 -2.31", "imaginary_wavenumber_cm⁻¹": 142}, "end": {"metals_about_the_emptied_site": "InGa3"}, "end_over_the_start_eV": {"r²SCAN": -0.79, "HSE06": -0.81, "DD-PBE0": -0.76, "HISS": -0.71}, "barrier_eV": {"r²SCAN": 0.58, "HSE06": 0.65, "DD-PBE0": 0.72, "HISS": 0.85, "HSE06, relaxed": 0.65}, "barrier's_range_across_methods": {"eV": 0.27, "percent_of_their_mean": 39}, "repeats": [{"method": "Exact exchange with RPA correlation in our DFT code, on r²SCAN's orbitals, with a screening cutoff of 200 eV and at the same k-point and structures. The program warns of so coarse a mesh, but in one InGaZnO₄ cell a 2×2×2 one moved a level and two barriers by under 0.01 eV (about 1% of a barrier).", "barrier_eV": 0.74}], "zero-point_change_eV": -0.08, "other_saddles_that_slow_it": [{"over_r²SCAN's_highest_eV": {"r²SCAN": -0.16, "HSE06": -0.27, "DD-PBE0": -0.32, "HISS": -0.51}, "imaginary_wavenumber_cm⁻¹": 53, "zero-point_change_eV": 0.0, "prefactor_THz": {"100 °C": 12.0, "250 °C": 14.0, "400 °C": 14.0}}], "rates": {"100 °C": {"prefactor_THz": 2600.0, "log10_of_the_rate_per_second": {"r²SCAN": 7.1, "HSE06": 6.6, "DD-PBE0": 5.7, "HISS": 3.9, "HSE06, relaxed": 6.6}, "range_in_decades": 3.3}, "250 °C": {"prefactor_THz": 2100.0, "log10_of_the_rate_per_second": {"r²SCAN": 9.0, "HSE06": 8.9, "DD-PBE0": 8.4, "HISS": 7.1, "HSE06, relaxed": 8.9}, "range_in_decades": 1.9}, "400 °C": {"prefactor_THz": 1900.0, "log10_of_the_rate_per_second": {"r²SCAN": 9.9, "HSE06": 10.0, "DD-PBE0": 9.7, "HISS": 8.9, "HSE06, relaxed": 10.0}, "range_in_decades": 1.2}}, "notes": ["At the end, relaxing in HSE06 led to another structure, with a move of 0.8 Å, so that has no value.", "Its prefactor is unusually large, as the modes are much softer at the saddle. The harmonic rate may be too high.", "Its rates count the other saddle given too, while the barrier and the prefactor beside them are those of r²SCAN's highest alone. A height over it is from single points at both saddles, as the search left them, with spin tested only at a narrow gap. Relaxed HSE06 takes HSE06's."]}, {"hop": "the vacancy moves", "saddles_on_the_way": 2, "film's_change": {"furthest_move": "O by 2.15 Å", "move_over_0.5_Å": "3 O, 6 Zn and 1 In", "bonds_broken": "2 In–O, 2 Ga–O and 2 Zn–O", "bonds_made": "1 In–O, 1 Ga–O and 4 Zn–O"}, "saddle": {"its_unstable_mode_moves_most": "O", "moving_O's_metals": "Zn at 1.89 Å (3 O), Zn at 2.00 Å (4 O), Zn at 2.05 Å (4 O)", "atoms_within_3.5_Å_of_the_moving_O_xyz": "O 0.00 0.00 0.00; Zn 1.11 -0.56 1.42; Zn -0.03 1.81 -0.85; Zn -1.17 -1.60 -0.53; Ga 0.74 -0.68 -2.18; O -1.27 -0.57 -2.24; O 0.59 -2.30 -1.19; O 1.29 1.30 -2.29; O 1.18 1.00 2.57; Zn -0.42 2.20 2.08; O 0.70 3.03 0.53; O 2.40 -1.89 1.28; O -2.11 2.40 1.24; Zn 2.60 -2.23 -0.62; O -1.48 2.49 -1.95", "imaginary_wavenumber_cm⁻¹": 78}, "end": {"metals_about_the_emptied_site": "In2Zn2"}, "end_over_the_start_eV": {"r²SCAN": 0.53, "HSE06": 0.48, "DD-PBE0": 0.55, "HISS": 0.71, "HSE06, relaxed": 0.47}, "barrier_eV": {"r²SCAN": 0.74, "HSE06": 0.68, "DD-PBE0": 0.71, "HISS": 0.76, "HSE06, relaxed": 0.68}, "barrier's_range_across_methods": {"eV": 0.07, "percent_of_their_mean": 10}, "zero-point_change_eV": -0.02, "rates": {"100 °C": {"prefactor_THz": 26.0, "log10_of_the_rate_per_second": {"r²SCAN": 3.4, "HSE06": 4.2, "DD-PBE0": 3.8, "HISS": 3.2, "HSE06, relaxed": 4.2}, "range_in_decades": 1.0}, "250 °C": {"prefactor_THz": 24.0, "log10_of_the_rate_per_second": {"r²SCAN": 6.3, "HSE06": 6.8, "DD-PBE0": 6.6, "HISS": 6.1, "HSE06, relaxed": 6.8}, "range_in_decades": 0.7}, "400 °C": {"prefactor_THz": 24.0, "log10_of_the_rate_per_second": {"r²SCAN": 7.8, "HSE06": 8.3, "DD-PBE0": 8.1, "HISS": 7.7, "HSE06, relaxed": 8.3}, "range_in_decades": 0.5}}, "notes": ["In HISS there is little or no barrier back, so the end wouldn't last."]}, {"hop": "the vacancy moves", "saddles_on_the_way": 2, "at_the_highest": "a rearrangement on the way", "film's_change": {"furthest_move": "O by 2.00 Å", "move_over_0.5_Å": "2 O and 1 Ga", "bonds_broken": "1 In–O, 1 Ga–O and 1 Zn–O", "bonds_made": "1 In–O and 2 Zn–O"}, "saddle": {"its_unstable_mode_moves_most": "O", "moving_O's_metals": "Ga at 1.85 Å (4 O), Zn at 1.89 Å (3 O), Zn at 2.25 Å (5 O)", "atoms_within_3.5_Å_of_the_moving_O_xyz": "O 0.00 0.00 0.00; Ga 0.93 -1.48 0.60; Zn -1.58 -0.59 -0.86; Zn -0.68 1.10 1.85; Ga 1.10 1.14 -1.94; O 0.85 2.59 -0.93; O 1.21 1.83 1.95; O 2.05 -2.03 -0.73; O -2.79 0.89 -0.64; O -0.22 -2.90 1.12; O 1.87 -1.44 2.22; O -2.52 -0.39 2.06; O 2.55 0.10 -2.12; Ga 2.01 2.59 0.52; O -2.14 -2.14 -1.73", "imaginary_wavenumber_cm⁻¹": 112}, "end": {"metals_about_the_emptied_site": "InGaZn2"}, "end_over_the_start_eV": {"r²SCAN": 0.85, "HSE06": 0.86, "DD-PBE0": 0.91, "HISS": 1.08}, "barrier_eV": {"r²SCAN": 1.03, "HSE06": 1.07, "DD-PBE0": 1.13, "HISS": 1.39, "HSE06, relaxed": 1.07}, "barrier's_range_across_methods": {"eV": 0.36, "percent_of_their_mean": 32}, "zero-point_change_eV": -0.09, "rates": {"100 °C": {"prefactor_THz": 300.0, "log10_of_the_rate_per_second": {"r²SCAN": 0.6, "HSE06": 0.0, "DD-PBE0": -0.9, "HISS": -4.2, "HSE06, relaxed": 0.0}, "range_in_decades": 4.9}, "250 °C": {"prefactor_THz": 210.0, "log10_of_the_rate_per_second": {"r²SCAN": 4.5, "HSE06": 4.0, "DD-PBE0": 3.4, "HISS": 1.0, "HSE06, relaxed": 4.0}, "range_in_decades": 3.5}, "400 °C": {"prefactor_THz": 190.0, "log10_of_the_rate_per_second": {"r²SCAN": 6.6, "HSE06": 6.2, "DD-PBE0": 5.8, "HISS": 3.9, "HSE06, relaxed": 6.2}, "range_in_decades": 2.7}}, "notes": ["At the end, relaxing in HSE06 led to another structure, with a move of 0.5 Å, so that has no value."]}]}, {"charge": "0", "start": {"vacant_O_site_in_the_perfect_film": {"its_metals_(and_how_many_O_each_has)": "Ga at 1.82 Å (4 O), Zn at 1.92 Å (4 O), Zn at 1.95 Å (4 O)", "Bader_charge_e": -1.28, "electron's_potential_energy_over_the_mean_at_O_eV": 0.39}, "trapped_electrons": {"of_the_highest_filled_level": "Ga with 3 O has 18% (and gains 0.72 e), Zn with 3 O has 16% (and gains 0.38 e), Zn with 3 O has 7% (and gains 0.16 e)", "closest_of_those_metals": "Ga–Zn at 2.57 Å, against 3.13 in the perfect film"}}, "search": "11 relaxations at neighbouring places, 16 NEBs and 16 saddles", "ionising": "It can give electrons to the conduction band. In r²SCAN the lowest such way found has its top 1.07 eV over the start. That is only an upper bound, and has no rate, since the band lies well over its true edge at this k-point.", "hops": [{"hop": "the vacancy moves", "saddles_on_the_way": 1, "film's_change": {"furthest_move": "O by 1.81 Å", "move_over_0.5_Å": "3 O, 1 Ga and 1 Zn", "bonds_broken": "1 In–O and 1 Zn–O", "bonds_made": "1 Zn–O"}, "saddle": {"its_unstable_mode_moves_most": "O", "moving_O's_metals": "Ga at 1.86 Å (3 O), Zn at 1.87 Å (4 O), Zn at 2.45 Å (4 O)", "atoms_within_3.5_Å_of_the_moving_O_xyz": "O 0.00 0.00 0.00; Ga 1.72 0.13 0.70; Zn -0.53 -1.70 -0.58; Zn 1.38 -0.04 -2.02; O 1.06 0.71 2.35; In -2.71 0.12 0.76; O -0.09 -1.24 -2.56; O -2.52 -1.76 -0.40; Zn -0.54 1.73 2.61; O -2.80 1.33 -0.87; O 2.63 -1.55 1.14; O 0.49 -3.35 -0.18", "imaginary_wavenumber_cm⁻¹": 165}, "end": {"trapped_electrons": {"of_the_highest_filled_level": "Ga with 3 O has 22% (and gains 0.69 e), Zn with 3 O has 20% (and gains 0.41 e)", "closest_of_those_metals": "Ga–Zn at 2.39 Å, against 3.17 in the perfect film"}, "metals_about_the_emptied_site": "InGaZn2"}, "end_over_the_start_eV": {"r²SCAN": 0.61, "HSE06": 0.71, "DD-PBE0": 0.73, "HISS": 0.82}, "barrier_eV": {"r²SCAN": 0.93, "HSE06": 1.0, "DD-PBE0": 1.02, "HISS": 1.1, "HSE06, relaxed": 0.99}, "barrier's_range_across_methods": {"eV": 0.17, "percent_of_their_mean": 16}, "repeats": [{"method": "Exact exchange with RPA correlation in our DFT code, on r²SCAN's orbitals, with a screening cutoff of 200 eV and at the same k-point and structures. The program warns of so coarse a mesh, but in one InGaZnO₄ cell a 2×2×2 one moved a level and two barriers by under 0.01 eV (about 1% of a barrier).", "barrier_eV": 1.06}], "zero-point_change_eV": -0.01, "rates": {"100 °C": {"prefactor_THz": 5.6, "log10_of_the_rate_per_second": {"r²SCAN": 0.2, "HSE06": -0.7, "DD-PBE0": -1.0, "HISS": -2.1, "HSE06, relaxed": -0.6}, "range_in_decades": 2.2}, "250 °C": {"prefactor_THz": 5.8, "log10_of_the_rate_per_second": {"r²SCAN": 3.8, "HSE06": 3.2, "DD-PBE0": 2.9, "HISS": 2.2, "HSE06, relaxed": 3.2}, "range_in_decades": 1.6}, "400 °C": {"prefactor_THz": 5.8, "log10_of_the_rate_per_second": {"r²SCAN": 5.8, "HSE06": 5.3, "DD-PBE0": 5.1, "HISS": 4.6, "HSE06, relaxed": 5.3}, "range_in_decades": 1.2}}, "notes": ["At the end, in r²SCAN, the highest filled level lies over the conduction edge or within 0.3 eV of it, so in a larger cell the band may take its electrons.", "At the end, relaxing in HSE06 led to another structure, with a move of 0.6 Å, so that has no value."]}]}], "note_on_the_runs": "A run of rough relaxations has up to four, with the time of all and the steps of the longest.", "run_times": ["rough r²SCAN relaxations of a search, in our DFT code, 6 runs (161 atoms): 133 to 451 s each on 8 vCPUs (AMD EPYC).", "rough r²SCAN bands, with their saddles and descents, in our DFT code, 37 runs (161 atoms): 86 to 1,679 s each on 8 vCPUs (AMD EPYC, Intel Xeon).", "r²SCAN saddle search and single point, in our DFT code, 5 runs (161 atoms): 178 to 498 s each on 8 vCPUs (AMD EPYC).", "single points in HSE06, DD-PBE0, HISS, with the search for lower states, in our DFT code, 8 runs (161 atoms): 37 to 136 s each on one H200.", "HSE06 saddle search and single point, in our DFT code, 4 runs (161 atoms): 25 to 33 s each on one H200.", "r²SCAN relaxation and single point, in our DFT code, 4 runs (161 atoms): 232 to 292 s each on 8 vCPUs (AMD EPYC).", "HSE06 relaxation and single point, in our DFT code, 4 runs (161 atoms): 23 to 27 s each on one H200.", "the whole cell's rough r²SCAN force constants, by finite differences, in our DFT code, 6 runs (161 atoms): 149 to 185 s each on one H200.", "single point with r²SCAN, then the RPA, in our DFT code, 4 runs (161 atoms): 77 to 88 s each on one H200.", "the whole cell's rough r²SCAN force constants, by finite differences, in our DFT code, 2 runs (161 atoms): 198 to 200 s each on one H100.", "single points in r²SCAN, HSE06, DD-PBE0, HISS, with the search for lower states, in our DFT code, 4 runs (161 atoms): 39 to 52 s each on one H100."]}